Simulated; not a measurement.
{"formula": "Y4TiO4Se4", "space_group": "C2/m", "property": "Seebeck coefficient against doping and temperature", "of": {"carriers": "holes"}, "method": {"name": "Boltzmann equation at a constant relaxation time, on HSE06's bands with spin–orbit coupling, as our own script fitted them to its levels and r²SCAN's", "program": "The DFT code and BoltzTraP2 26.3.1", "known_error": "In our tests on 16 doped crystals with gaps under 1 eV in r²SCAN, it missed 66 measured coefficients by 20 μV/K in the median, and nine in ten by under 70. Our checks add no k-points between the lines that a note describes, so a value can occasionally be off by several times what they show, above all where many bands cross near an edge, as in a supercell."}, "notes": ["Each mass is that of one parabolic band with as many holes and the same conductivity or Seebeck coefficient. Those are of the holes alone, and count the undoped crystal's own among them.", "While one sign of carrier conducts, the coefficient depends on how the relaxation time changes with energy, and not on its length. The second set of values has scattering in proportion to the density of states, which in doped crystals missed measurements by more, nearly always falling short, and sometimes had the wrong sign.", "The highest power factor is sought among the dopings of 10¹⁷ to 10²¹ per cm³ that give the coefficient the carriers' own sign, and leave the Fermi level within 0.5 eV of the gap.", "Doping only moves the Fermi level in the static crystal's bands, which is crude at 10²¹ per cm³. Phonon drag and polarons are left out, and whether the crystal can be so doped or so heated isn't calculated."], "caution": "Some of these results are doubtful; see the notes after them.", "structure": {"cell": {"a": 15.686, "b": 3.719, "c": 9.623, "beta": 117.78}, "sites": [["Y", "4i", 0.2227, 0, 0.3284], ["Y", "4i", 0.4745, 0, 0.6688], ["Ti", "2a", 0, 0, 0], ["O", "4i", 0.0519, 0, 0.2223], ["O", "4i", 0.3173, 0, 0.59], ["Se", "4i", 0.1162, 0, 0.6332], ["Se", "4i", 0.3774, 0, 0.9837]], "relaxed_in": "r²SCAN", "starting_structure": "a guess, made by putting other elements into another crystal's structure, and relaxing or resizing it with learned potentials"}, "values": {"net_doping_per_cm3": [1e+18, 1e+19, 1e+20, 1e+21], "seebeck_coefficient_microvolt_per_K": {"300 K": [544, 347, 162, 67], "600 K": [659, 462, 271, 122], "900 K": [653, 533, 338, 163]}, "seebeck_coefficient_with_scattering_by_density_of_states_microvolt_per_K": {"300 K": [491, 295, 109, -37], "600 K": [578, 380, 185, 18], "900 K": [526, 447, 253, 81]}, "seebeck_coefficient_by_axis_microvolt_per_K": {"best conducting": {"300 K": [541, 343, 154, 36], "600 K": [638, 440, 248, 96], "900 K": [608, 514, 320, 150]}, "second": {"300 K": [547, 353, 190, 132], "600 K": [738, 541, 351, 173], "900 K": [770, 585, 387, 188]}, "third": {"300 K": [668, 472, 286, 93], "600 K": [710, 511, 311, 136], "900 K": [732, 546, 349, 165]}}, "conductivity_over_relaxation_time_1e18_per_ohm_m_s": {"300 K": [0.052, 0.52, 5.0, 27], "600 K": [0.035, 0.35, 3.3, 22], "900 K": [0.025, 0.23, 2.3, 18]}, "conductivity_over_relaxation_time_by_axis_1e18_per_ohm_m_s": {"best conducting": {"300 K": [0.13, 1.3, 13, 53], "600 K": [0.081, 0.81, 7.5, 42], "900 K": [0.054, 0.49, 4.7, 34]}, "second": {"300 K": [0.019, 0.19, 1.8, 23], "600 K": [0.018, 0.18, 1.9, 20], "900 K": [0.018, 0.17, 1.7, 17]}, "third": {"300 K": [0.0034, 0.035, 0.42, 4.8], "600 K": [0.0054, 0.054, 0.52, 4.0], "900 K": [0.0043, 0.041, 0.4, 3.3]}}, "undoped_seebeck_coefficient_microvolt_per_K": {"600 K": -113, "900 K": -180}, "undoped_seebeck_coefficient_with_scattering_by_density_of_states_microvolt_per_K": {"600 K": -206, "900 K": -392}, "undoped_seebeck_coefficient_by_axis_microvolt_per_K": {"best conducting": {"600 K": -240, "900 K": -306}, "second": {"600 K": 661, "900 K": 603}, "third": {"600 K": 982, "900 K": 664}}, "undoped_conductivity_over_relaxation_time_1e18_per_ohm_m_s": {"600 K": 0.00014, "900 K": 0.011}, "undoped_conductivity_over_relaxation_time_by_axis_1e18_per_ohm_m_s": {"best conducting": {"600 K": 0.00037, "900 K": 0.028}, "second": {"600 K": 4.4e-05, "900 K": 0.0036}, "third": {"600 K": 1.1e-05, "900 K": 0.00085}}, "undoped_carriers_of_each_sign_per_cm3": {"600 K": 1800000000000000.0, "900 K": 1.7e+17}, "fermi_level_below_the_valence_band_top_eV": {"300 K": [-0.1, -0.04, 0.04, 0.16], "600 K": [-0.27, -0.15, -0.02, 0.13], "900 K": [-0.48, -0.3, -0.12, 0.08]}, "conductivity_mass_in_electron_masses": {"300 K": [0.54, 0.54, 0.56, 1.0], "600 K": [0.8, 0.81, 0.86, 1.3], "900 K": [1.2, 1.2, 1.2, 1.6]}, "seebeck_mass_in_electron_masses": {"300 K": [1.5, 1.5, 1.5, 2.3], "600 K": [1.8, 1.8, 1.9, 2.3], "900 K": [2.1, 2.1, 2.1, 2.3]}, "highest_power_factor_over_relaxation_time_1e10_W_per_m_K2_s": {"300 K": 13, "600 K": 34, "900 K": 47}, "doping_at_that_power_factor_per_cm3": {"300 K": 1e+20, "600 K": 6e+20, "900 K": 9e+20}, "seebeck_coefficient_at_that_power_factor_microvolt_per_K": {"300 K": 151, "600 K": 146, "900 K": 171}, "gap_of_these_bands_eV": 1.18}, "ground_state": {"method": "r²SCAN", "program": "dft", "energy_above_hull_meV_per_atom": 0, "magnetic_order": "none"}, "notes_on_the_results": {"notes": ["The bands are r²SCAN's, corrected by a fit to HSE06's own levels at 41 k-points. Near the edges the fit misses a point that is left out of it by about 6 meV, on average.", "The bands have a gap of 1.18 eV, against a gap of 0.63 eV in r²SCAN with spin–orbit coupling.", "Within 0.3 eV of their top, the valence bands have maxima at the zone-boundary point k = (1, 0, −0.5) (one valley), at Γ (one valley, 0.07 eV lower), at the zone-boundary point k = (1, 0, 0) (one valley, 0.13 eV lower), at Γ (one valley, 0.22 eV lower) and further off at other points. Here k is in the reciprocal axes of the conventional cell. Valleys with a barrier of under 15 meV between them count as one. Where two bands cross, the interpolation can make the crossing look like a valley.", "The sums count the calculated bands' states within 1.2 eV of the band edges, with BoltzTraP2's limit on the Fermi function's argument (fd._FD_XMAX) set to 60. For the second set, our script finds the mean squared velocity at each energy in bins of 0.005 meV, on up to eight randomly shifted k-meshes.", "BoltzTraP2 interpolated the bands from 762 k-points that symmetry leaves distinct, and misses further points near the edges by about 3 meV. The crystal's lattice planes lie up to 8.5 Å apart, so each k-point near a band edge was put on a line of 16 across the zone, at right angles to those planes. As a check, the sums were repeated with lines of half as many, and with a Fourier series that is smoother from one line to the next, each time with other random shifts. That changes the given tables of Seebeck coefficients and conductivities by 3% or less, with a coefficient's size taken as at least 86 μV/K and at most 500.", "The undoped crystal's own electrons and holes change the coefficient by 10 μV/K or more up to 10¹⁸ per cm³ at 900 K, and the second set's often at heavier doping and lower temperature too. Those values hang on the gap, and on giving electrons and holes the same relaxation time.", "The undoped values hang on the gap, and the coefficient above all on the assumption that electrons and holes have the same relaxation time. At 600 K they hold only for a perfect crystal, since a real one's defects can outnumber so few carriers. At 300 K so few carriers cross the gap that they aren't given.", "The values without an axis are for grains of all orientations side by side. In so low a symmetry the axes are the conductivity's principal ones, which are found anew at each doping and temperature. It can conduct under 5% as well along the third as it does at best, so the coefficient there is of little use, and a few carriers of the other sign can set it.", "The remaining notes are on the crystal's structure and ground state.", "At its size, the gap in r²SCAN is typically 20 to 40% too narrow, by our tests, and can be under half the real one."]}, "run_times": {"this_property": ["r²SCAN+SOC single point with band energies, 7 runs (13 atoms, 81 k-points): from 14 s (bands at 11 k-points) to 56 s (bands at 75 k-points) on 16 vCPUs, summing to 4.0 min.", "Gaussian-process model of a hybrid's correction to the bands, 3 runs: 2 to 3 s each on 4 vCPUs (AMD EPYC), summing to 7 s.", "HSE06+SOC single point with band energies, 3 runs (13 atoms, 24 k-points, light settings): from 99 s to 1.8 min (both of those: bands at 9 k-points) on 16 vCPUs, summing to 5.1 min.", "r²SCAN+SOC single point with band energies, 4 runs (13 atoms, 81 k-points): from 69 s to 1.7 min (both of those: bands at 94 k-points) on 16 vCPUs (Intel Xeon), summing to 5.5 min.", "BoltzTraP2, band interpolation and Boltzmann transport, 3 runs (13 atoms, 7 bands): from 22 s to 22 s (both of those: 762 irreducible k-points) on 4 vCPUs (AMD EPYC), summing to 66 s.", "BoltzTraP2, band interpolation and search for valleys (13 atoms, 7 bands, 390 irreducible k-points): 7 s on 4 vCPUs (AMD EPYC).", "Together these used 4.0 vCPU-hours."]}}